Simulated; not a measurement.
{"material": "R3m MoS₂(0001) on P2₁/c La₂Si₂O₇(011)", "family": "junctions of semiconductors and insulators", "design": {"substrate": "La2Si2O7", "film": "MoS2 R3m", "fit": 1}, "method": "One abrupt interface between two stoichiometric slabs in vacuum, at 0 K, with the film strained to the substrate. Indices are on the axes of each space group's standard setting. Each crystal was relaxed beforehand in r²SCAN+rVV10 in VASP. The learned potential PET-MAD ranked its faces and endings, and with D3 chose the arrangement, and but for magnetic metals and some other magnets set the film's thinning and inner displacements and each slab's far face, which DFT holds as they are. r²SCAN+rVV10 in our DFT code (PAW, 480 eV, dipole correction) relaxed up to 6 Å on each side of the interface, and the same atoms of each slab alone, for up to three pairs of endings. The values are those of the pair with the highest work of separation less the cost of its two cuts, which is the potential's less what the bare slabs gain in DFT. Band edges are those of the unstrained bulk crystals in HSE06, plus any spin–orbit shift from r²SCAN in VASP, lined up by the atoms' potentials in each slab's middle, and followed to the interface along any field there.", "check_against_measurements": {"summary": "The valence offsets were compared with published measurements on 103 pairs, whatever face was measured, and the conduction offsets on 40, many of them derived from measured gaps. They were 0.91 and 0.93 eV off (root mean square). Half of the valence offsets were within 0.38 eV, but 19 missed by over 1 eV, and the worst by 3.9 eV. Sorted afterwards, those with a face that is said to be made neutral by a partly filled plane, or with a warning of a field, did no better than predicting no change, and those with a gap of over 6 eV were about 1.2 eV off. The work and the dipole are unchecked. About a fifth of the library was added after this comparison: most of its magnets, ordered alloys and semimetals, every crystal of over 24 atoms, and those with Pr, Nd or a noble gas.", "properties": {"valence offset": {"bar": "missed, with a mean error in a change of 0.92 eV, against a bar of 0.35 and 1.76 for predicting no change", "least_change_taken_as_resolved": "0.95 eV"}, "conduction offset": {"bar": "missed, with a mean error in a change of 0.70 eV, against a bar of 0.35 and 1.42 for predicting no change", "least_change_taken_as_resolved": "0.95 eV"}}}, "known_limit": "Our DFT code often warns that a k-mesh, which is shifted off Γ, lacks the crystal's symmetry. For 107 bulk crystals with that warning, the HSE06 gaps were within 0.1 eV of VASP's. Its effect on the slabs is untested.", "warnings": ["Only those faces of La₂Si₂O₇ that have small cells were tried, so it may have one of lower energy.", "Nothing tests how far the two crystals would react in time, or whether this interface could be grown. Other faces, endings or oxygen contents can give very different values."], "caution": "Some of these results are doubtful; see the notes after them.", "substrate": {"formula": "La2Si2O7", "space_group": "P2_1/c", "lattice_lengths_A": [5.424, 8.746, 14.177], "face": "(011)", "cells_in_the_ending": 1, "outer_planes_before_relaxing": "La, La at 0.4 Å, O₂ at 0.9 Å, O₃ at 1.4 Å (the cut goes through a plane of La₂O, and leaves it partly filled, with La)", "on_the_relaxed_bare_face": "each element's outermost atom lies at a depth of 0.0 Å for La, 0.2 Å for O and 1.2 Å for Si", "hse06_gap_eV": 6.95, "r2scan_rvv10_gap_without_spin_orbit_coupling_eV": 5.57, "spin_orbit_coupling_included": true, "bare_ionisation_energy_eV": 5.21, "bare_electron_affinity_eV": -1.74}, "film": {"formula": "MoS2", "space_group": "R3m", "lattice_lengths_A": [3.178, 3.178, 18.608], "face": "(0001)", "cells_in_the_ending": 1, "outer_planes_before_relaxing": "S, Mo at 1.6 Å", "on_the_relaxed_bare_face": "each element's outermost atom lies at a depth of 0.0 Å for S and 1.6 Å for Mo", "note": "The lattice lengths are the unstrained crystal's, and the bare levels the strained film's.", "hse06_gap_eV": 1.41, "r2scan_rvv10_gap_without_spin_orbit_coupling_eV": 1.02, "spin_orbit_coupling_included": true, "bare_ionisation_energy_eV": 5.68, "bare_electron_affinity_eV": 4.27}, "fit": "10 cells of MoS₂(0001) on 1 of La₂Si₂O₇(011), with [10-10] along [100], in 85.6 Å² and 252 atoms; the film is strained by −0.6% and −1.5% in the plane and +0.9% along its normal", "values": {"valence_offset_eV": 0.27, "conduction_offset_eV": -5.26, "work_of_separation_J_per_m2": 0.34, "shortest_distance_across_A": 3.17, "interface_dipole_eV": 0.75, "alignment": "straddling (type I), with the lower conduction edge in MoS₂ and the higher valence edge in MoS₂"}, "standard_errors": {}, "definitions": {"valence_offset_eV": "The film's valence edge less the substrate's.", "conduction_offset_eV": "The film's conduction edge less the substrate's.", "work_of_separation_J_per_m2": "The energy to part the interface into two relaxed slabs, with the film still strained.", "shortest_distance_across_A": "The shortest distance between an atom of the substrate and one of the film.", "interface_dipole_eV": "How far joining raises the film's levels against the substrate's, from where a common vacuum level puts them."}, "search": ["the learned potential PET-MAD, with D3's dispersion, relaxed 32 placings, and has a work of separation of 0.62 J/m² for this one", "La₂Si₂O₇ ends, before relaxing and in one cell of its face, in La, La at 0.4 Å, O₂ at 0.9 Å, O₃ at 1.4 Å (the cut goes through a plane of La₂O, and leaves it partly filled, with La)", "MoS₂ ends, before relaxing and in one cell of its face, in S, Mo at 1.6 Å"], "other_endings": [], "bonding": "shortest distance across 3.17 Å (S–O, the film's atom first); contacts within 1.17 times their covalent radii and 0.7 Å of both atoms' shortest: S–La 7.0 per nm² at 3.22–3.49 Å", "structure": {"cell_A": [[5.424, 0.0, 0.0], [-0.094, 15.782, 0.0], [0.0, 0.0, 60.48]], "symbols": "La La O O O O O La O Si O O Si O Si Si O O O La O O O O La O O O Si Si O Si O O Si O La O O O O O La La La La O O O O O La O Si O O Si O Si Si O O O La O O O O La O O O Si Si O Si O O Si O La O O O O O La La La La O O O O O La O Si O O Si O Si Si O O O La O O O O La O O O Si Si O Si O O Si O La O O O O O La La S Mo S S Mo S S Mo S S Mo S S Mo S S Mo S S Mo S S Mo S S Mo S S Mo S S Mo S S Mo S S Mo S S Mo S S Mo S S Mo S S Mo S S Mo S S Mo S S Mo S S Mo S S Mo S S Mo S S Mo S S Mo S S Mo S S Mo S S Mo S S Mo S S Mo S S Mo S S Mo S S Mo S S Mo S S Mo S S Mo S S Mo S S Mo S S Mo S S Mo S", "substrate_atoms": 132, "positions_from_the_learned_potential_A": [[4.16, 8.81, 7.49], [4.36, 2.79, 7.7], [2.6, 10.46, 7.71], [-0.06, 10.71, 8.07], [1.25, 2.45, 7.92], [4.0, 0.8, 8.31], [0.51, 7.66, 8.15], [3.93, 12.67, 8.7], [2.92, 4.25, 8.9], [1.4, 10.67, 8.8], [3.04, 7.55, 9.02], [0.16, 4.46, 8.97], [1.49, 3.54, 9.1], [5.3, 14.54, 9.38], [1.48, 7.85, 9.44], [4.06, 15.57, 9.56], [1.75, 12.05, 9.53], [2.79, 14.56, 9.69], [1.4, 9.43, 9.87], [4.2, 5.78, 10.34], [1.45, 2.93, 10.64], [1.0, 6.94, 10.68], [4.53, 12.32, 10.79], [4.27, 0.71, 10.91], [1.28, 13.65, 11.28], [3.96, 10.02, 11.86], [2.75, 4.85, 12.03], [3.74, 7.36, 12.11], [1.52, 3.78, 12.03], [4.14, 11.61, 12.18], [0.16, 4.64, 12.31], [4.21, 0.27, 12.46], [-0.08, 15.01, 12.81], [2.79, 12.22, 12.84], [3.97, 8.76, 12.85], [2.75, 15.26, 12.88], [1.4, 6.82, 13.01], [-0.04, 11.92, 13.17], [1.87, 2.88, 13.32], [4.5, 1.54, 13.41], [5.34, 8.67, 13.75], [2.75, 8.84, 13.95], [4.08, 3.81, 14.15], [1.36, 0.88, 14.31], [4.07, 13.66, 14.58], [1.35, 10.73, 14.74], [2.68, 5.7, 14.93], [0.09, 5.87, 15.14], [0.93, 13.0, 15.47], [3.55, 11.66, 15.56], [0.04, 2.62, 15.71], [4.02, 7.72, 15.88], [2.58, 15.06, 16.0], [1.45, 5.78, 16.03], [2.63, 2.32, 16.04], [-0.01, 15.32, 16.08], [1.21, 14.27, 16.43], [5.3, 9.88, 16.53], [1.28, 2.92, 16.73], [3.94, 10.74, 16.83], [1.74, 7.15, 16.83], [2.71, 9.69, 16.94], [1.45, 4.51, 17.03], [4.11, 0.99, 17.52], [1.22, 13.83, 17.99], [0.89, 2.11, 18.06], [4.54, 7.59, 18.1], [4.11, 11.64, 18.17], [1.32, 8.71, 18.65], [3.98, 5.18, 19.13], [2.71, 0.0, 19.23], [3.69, 2.54, 19.33], [1.39, 14.73, 19.34], [4.15, 6.77, 19.44], [0.03, 15.59, 19.63], [4.12, 11.21, 19.74], [5.34, 10.16, 20.09], [2.79, 7.38, 20.12], [3.97, 3.91, 20.13], [2.75, 10.42, 20.16], [1.4, 1.97, 20.29], [5.38, 7.08, 20.45], [1.78, 13.81, 20.6], [4.4, 12.47, 20.69], [5.34, 3.82, 21.03], [2.75, 3.99, 21.23], [3.98, 14.75, 21.43], [1.26, 11.81, 21.59], [4.07, 8.82, 21.86], [1.35, 5.88, 22.02], [2.68, 0.85, 22.21], [0.09, 1.02, 22.42], [0.93, 8.15, 22.75], [3.55, 6.81, 22.84], [-0.05, 13.55, 22.99], [4.02, 2.88, 23.16], [2.58, 10.21, 23.28], [1.45, 0.94, 23.3], [2.53, 13.25, 23.29], [-0.0, 10.47, 23.26], [1.21, 9.43, 23.7], [5.28, 5.06, 23.8], [1.2, 13.87, 23.99], [3.92, 5.91, 24.13], [1.68, 2.35, 24.02], [2.69, 4.84, 24.12], [1.38, 15.46, 24.29], [4.09, 11.82, 24.92], [1.1, 9.05, 25.26], [0.81, 13.14, 25.36], [4.44, 2.81, 25.41], [4.01, 6.78, 25.48], [1.25, 3.91, 25.88], [4.07, 0.34, 26.22], [2.56, 10.94, 26.44], [3.56, 13.5, 26.46], [1.28, 9.95, 26.63], [4.02, 1.92, 26.68], [0.05, 10.99, 26.82], [3.98, 6.19, 27.03], [5.3, 5.25, 27.16], [2.51, 2.24, 27.19], [3.97, 14.85, 27.24], [2.54, 5.48, 27.22], [1.47, 12.86, 27.5], [5.12, 2.16, 27.84], [1.46, 8.96, 27.87], [4.22, 7.3, 28.17], [-0.0, 14.76, 27.97], [2.77, 15.01, 28.33], [1.12, 6.93, 28.48], [1.32, 0.89, 28.67], [3.24, 4.12, 52.99], [1.43, 4.12, 51.43], [3.24, 4.12, 49.86], [4.11, 5.71, 46.83], [2.3, 5.71, 45.26], [4.11, 5.71, 43.7], [2.3, 5.71, 40.57], [3.22, 4.13, 39.01], [2.31, 5.71, 37.44], [3.18, 4.09, 34.44], [1.38, 4.08, 32.88], [3.17, 4.08, 31.3], [3.26, 0.97, 52.99], [1.45, 0.97, 51.43], [3.26, 0.96, 49.86], [4.13, 2.55, 46.83], [2.32, 2.55, 45.26], [4.13, 2.55, 43.7], [2.32, 2.55, 40.57], [3.23, 0.97, 39.01], [2.33, 2.55, 37.44], [3.2, 0.93, 34.43], [1.39, 0.94, 32.87], [3.21, 0.95, 31.31], [0.53, 2.54, 52.99], [4.15, 2.55, 51.43], [0.54, 2.54, 49.86], [1.41, 4.13, 46.83], [5.02, 4.13, 45.26], [1.41, 4.13, 43.7], [5.03, 4.13, 40.57], [0.51, 2.55, 39.01], [5.03, 4.13, 37.44], [0.48, 2.51, 34.44], [4.08, 2.53, 32.87], [0.47, 2.52, 31.32], [3.18, 13.59, 52.99], [1.37, 13.59, 51.43], [3.18, 13.59, 49.86], [4.06, 15.18, 46.83], [2.25, 15.18, 45.26], [4.06, 15.17, 43.7], [2.25, 15.18, 40.57], [3.16, 13.6, 39.01], [2.25, 15.17, 37.44], [3.13, 13.55, 34.41], [1.33, 13.55, 32.84], [3.13, 13.56, 31.27], [0.46, 15.17, 52.99], [4.07, 15.17, 51.43], [0.46, 15.17, 49.86], [1.43, 0.97, 46.83], [5.04, 0.97, 45.26], [1.43, 0.97, 43.7], [5.04, 0.97, 40.57], [0.44, 15.18, 39.01], [5.05, 0.97, 37.44], [0.41, 15.13, 34.42], [4.01, 15.14, 32.86], [0.4, 15.14, 31.32], [3.2, 10.44, 52.99], [1.39, 10.44, 51.43], [3.2, 10.43, 49.86], [4.08, 12.02, 46.83], [2.26, 12.02, 45.26], [4.08, 12.02, 43.7], [2.27, 12.02, 40.57], [3.18, 10.44, 39.01], [2.27, 12.02, 37.44], [3.14, 10.41, 34.39], [1.34, 10.41, 32.82], [3.14, 10.4, 31.25], [0.48, 12.01, 52.99], [4.09, 12.02, 51.43], [0.48, 12.01, 49.86], [1.35, 13.6, 46.83], [4.97, 13.6, 45.26], [1.36, 13.6, 43.7], [4.97, 13.6, 40.57], [0.46, 12.02, 39.01], [4.97, 13.6, 37.44], [0.42, 11.98, 34.38], [4.03, 11.98, 32.82], [0.43, 11.98, 31.26], [3.22, 7.28, 52.99], [1.41, 7.28, 51.43], [3.22, 7.28, 49.86], [4.09, 8.86, 46.83], [2.28, 8.87, 45.26], [4.1, 8.86, 43.7], [2.29, 8.86, 40.57], [3.2, 7.29, 39.01], [2.29, 8.86, 37.44], [3.16, 7.26, 34.42], [1.35, 7.25, 32.86], [3.15, 7.24, 31.29], [0.5, 8.86, 52.99], [4.11, 8.86, 51.43], [0.5, 8.85, 49.86], [1.37, 10.44, 46.83], [4.99, 10.44, 45.26], [1.37, 10.44, 43.7], [4.99, 10.44, 40.57], [0.48, 8.87, 39.01], [4.99, 10.44, 37.44], [0.44, 8.84, 34.4], [4.04, 8.84, 32.83], [0.44, 8.82, 31.28], [0.52, 5.7, 52.99], [4.13, 5.7, 51.43], [0.52, 5.7, 49.86], [1.39, 7.29, 46.83], [5.0, 7.29, 45.26], [1.39, 7.28, 43.7], [5.01, 7.29, 40.57], [0.49, 5.71, 39.01], [5.01, 7.28, 37.44], [0.45, 5.67, 34.43], [4.05, 5.66, 32.86], [0.45, 5.65, 31.33]], "relaxed_positions_A": [[4.16, 8.81, 7.49], [4.36, 2.79, 7.7], [2.6, 10.46, 7.71], [-0.06, 10.71, 8.07], [1.25, 2.45, 7.92], [4.0, 0.8, 8.31], [0.51, 7.66, 8.15], [3.93, 12.67, 8.7], [2.92, 4.25, 8.9], [1.4, 10.67, 8.8], [3.04, 7.55, 9.02], [0.16, 4.46, 8.97], [1.49, 3.54, 9.1], [5.3, 14.54, 9.38], [1.48, 7.85, 9.44], [4.06, 15.57, 9.56], [1.75, 12.05, 9.53], [2.79, 14.56, 9.69], [1.4, 9.43, 9.87], [4.2, 5.78, 10.34], [1.45, 2.93, 10.64], [1.0, 6.94, 10.68], [4.53, 12.32, 10.79], [4.27, 0.71, 10.91], [1.28, 13.65, 11.28], [3.96, 10.02, 11.86], [2.75, 4.85, 12.03], [3.74, 7.36, 12.11], [1.52, 3.78, 12.03], [4.14, 11.61, 12.18], [0.16, 4.64, 12.31], [4.21, 0.27, 12.46], [-0.08, 15.01, 12.81], [2.79, 12.22, 12.84], [3.97, 8.76, 12.85], [2.75, 15.26, 12.88], [1.4, 6.82, 13.01], [-0.04, 11.92, 13.17], [1.87, 2.88, 13.32], [4.5, 1.54, 13.41], [5.34, 8.67, 13.75], [2.75, 8.84, 13.95], [4.08, 3.81, 14.15], [1.36, 0.88, 14.31], [4.07, 13.66, 14.58], [1.35, 10.73, 14.74], [2.68, 5.7, 14.93], [0.09, 5.87, 15.14], [0.93, 13.0, 15.47], [3.55, 11.66, 15.56], [0.04, 2.62, 15.71], [4.02, 7.72, 15.88], [2.58, 15.06, 16.0], [1.45, 5.78, 16.03], [2.63, 2.32, 16.04], [-0.01, 15.32, 16.08], [1.21, 14.27, 16.43], [5.3, 9.88, 16.53], [1.28, 2.92, 16.73], [3.94, 10.74, 16.83], [1.74, 7.15, 16.83], [2.71, 9.69, 16.94], [1.45, 4.51, 17.03], [4.11, 0.99, 17.52], [1.22, 13.83, 17.99], [0.89, 2.11, 18.06], [4.54, 7.59, 18.1], [4.11, 11.64, 18.17], [1.32, 8.71, 18.65], [3.98, 5.18, 19.13], [2.71, 0.0, 19.23], [3.69, 2.54, 19.33], [1.39, 14.73, 19.34], [4.15, 6.77, 19.44], [0.03, 15.59, 19.63], [4.12, 11.21, 19.74], [5.34, 10.16, 20.09], [2.79, 7.38, 20.12], [3.97, 3.91, 20.13], [2.75, 10.42, 20.16], [1.4, 1.97, 20.29], [5.38, 7.08, 20.45], [1.78, 13.81, 20.6], [4.4, 12.47, 20.69], [5.34, 3.82, 21.03], [2.75, 3.99, 21.23], [3.98, 14.75, 21.43], [1.26, 11.81, 21.59], [4.07, 8.82, 21.86], [1.35, 5.88, 22.02], [2.68, 0.85, 22.21], [0.09, 1.02, 22.42], [0.93, 8.15, 22.75], [3.55, 6.81, 22.84], [-0.05, 13.55, 22.99], [4.02, 2.88, 23.16], [2.58, 10.21, 23.28], [1.45, 0.95, 23.29], [2.53, 13.25, 23.34], [-0.0, 10.47, 23.33], [1.21, 9.42, 23.71], [5.28, 5.07, 23.86], [1.18, 13.89, 24.0], [3.91, 5.93, 24.14], [1.69, 2.36, 24.03], [2.7, 4.85, 24.14], [1.37, 15.48, 24.31], [4.05, 11.84, 24.84], [1.15, 8.99, 25.28], [0.76, 13.18, 25.38], [4.45, 2.77, 25.49], [3.98, 6.79, 25.52], [1.24, 3.94, 25.79], [4.05, 0.31, 26.34], [2.55, 10.93, 26.45], [3.55, 13.46, 26.56], [1.28, 9.93, 26.62], [3.95, 1.9, 26.74], [0.04, 10.96, 26.79], [3.98, 6.18, 27.06], [5.32, 5.27, 27.19], [2.4, 2.21, 27.13], [3.92, 14.8, 27.35], [2.56, 5.43, 27.27], [1.41, 12.82, 27.46], [4.9, 2.12, 28.04], [1.45, 8.99, 27.91], [4.18, 7.27, 28.24], [-0.06, 14.71, 28.11], [2.72, 14.96, 28.45], [1.15, 6.92, 28.41], [1.25, 0.88, 28.59], [3.2, 4.07, 53.06], [1.39, 4.07, 51.49], [3.2, 4.06, 49.93], [4.07, 5.65, 46.89], [2.26, 5.65, 45.33], [4.08, 5.65, 43.77], [2.27, 5.65, 40.64], [3.18, 4.07, 39.07], [2.27, 5.65, 37.51], [3.17, 4.09, 34.43], [1.37, 4.08, 32.87], [3.16, 4.07, 31.28], [3.22, 0.91, 53.06], [1.41, 0.91, 51.49], [3.22, 0.91, 49.93], [4.09, 2.49, 46.89], [2.28, 2.5, 45.33], [4.1, 2.49, 43.77], [2.29, 2.49, 40.64], [3.2, 0.92, 39.07], [2.29, 2.49, 37.51], [3.19, 0.91, 34.43], [1.38, 0.92, 32.88], [3.19, 0.93, 31.3], [0.5, 2.49, 53.06], [4.11, 2.49, 51.49], [0.5, 2.49, 49.93], [1.37, 4.07, 46.89], [4.99, 4.07, 45.33], [1.37, 4.07, 43.77], [4.99, 4.07, 40.64], [0.47, 2.5, 39.07], [4.99, 4.07, 37.51], [0.47, 2.5, 34.43], [4.07, 2.51, 32.87], [0.47, 2.51, 31.31], [3.14, 13.54, 53.06], [1.33, 13.54, 51.49], [3.14, 13.53, 49.93], [4.02, 15.12, 46.89], [2.21, 15.12, 45.33], [4.02, 15.12, 43.77], [2.21, 15.12, 40.64], [3.12, 13.54, 39.07], [2.21, 15.12, 37.51], [3.12, 13.52, 34.4], [1.32, 13.54, 32.83], [3.12, 13.55, 31.26], [0.42, 15.11, 53.06], [4.04, 15.12, 51.49], [0.42, 15.11, 49.93], [1.39, 0.92, 46.89], [5.0, 0.92, 45.33], [1.39, 0.91, 43.77], [5.01, 0.92, 40.64], [0.4, 15.12, 39.07], [5.01, 0.91, 37.51], [0.39, 15.1, 34.42], [4.0, 15.12, 32.85], [0.39, 15.12, 31.31], [3.16, 10.38, 53.06], [1.35, 10.38, 51.49], [3.16, 10.38, 49.93], [4.04, 11.96, 46.89], [2.23, 11.97, 45.33], [4.04, 11.96, 43.77], [2.23, 11.96, 40.64], [3.14, 10.39, 39.07], [2.23, 11.96, 37.51], [3.13, 10.39, 34.37], [1.33, 10.39, 32.8], [3.13, 10.39, 31.23], [0.44, 11.96, 53.06], [4.05, 11.96, 51.49], [0.44, 11.95, 49.93], [1.32, 13.54, 46.89], [4.93, 13.54, 45.33], [1.32, 13.54, 43.77], [4.93, 13.54, 40.64], [0.42, 11.97, 39.07], [4.93, 13.54, 37.51], [0.41, 11.95, 34.38], [4.03, 11.96, 32.81], [0.42, 11.97, 31.24], [3.18, 7.22, 53.06], [1.37, 7.22, 51.49], [3.18, 7.22, 49.93], [4.06, 8.81, 46.89], [2.25, 8.81, 45.33], [4.06, 8.81, 43.77], [2.25, 8.81, 40.64], [3.16, 7.23, 39.07], [2.25, 8.81, 37.51], [3.15, 7.25, 34.4], [1.34, 7.24, 32.84], [3.14, 7.22, 31.26], [0.46, 8.8, 53.06], [4.07, 8.8, 51.49], [0.46, 8.8, 49.93], [1.33, 10.39, 46.89], [4.95, 10.39, 45.33], [1.34, 10.38, 43.77], [4.95, 10.39, 40.64], [0.44, 8.81, 39.07], [4.95, 10.38, 37.51], [0.42, 8.83, 34.38], [4.04, 8.82, 32.81], [0.43, 8.81, 31.25], [0.48, 5.64, 53.06], [4.09, 5.65, 51.49], [0.48, 5.64, 49.93], [1.35, 7.23, 46.89], [4.97, 7.23, 45.33], [1.35, 7.23, 43.77], [4.97, 7.23, 40.64], [0.46, 5.65, 39.07], [4.97, 7.23, 37.51], [0.44, 5.67, 34.41], [4.05, 5.66, 32.85], [0.44, 5.64, 31.3]], "largest_force_eV_per_A": 0.057}, "notes_on_the_results": {"warnings": ["Alone, the slab of La₂Si₂O₇ has states deep in its gap, as a face that isn't fully reconstructed does. Its bare levels, the dipole and the work may therefore be far from a real surface's, and so may the line-up where the crystals hardly bond."]}, "run_times": ["structure search with the learned potential PET-MAD and D3 (252 atoms): 419 s on 16 vCPUs (Intel Xeon).", "r²SCAN+rVV10 potentials and edges of a bulk crystal in our DFT code, 2 runs (3 to 44 atoms): 9 to 11 s each on 16 vCPUs (AMD EPYC).", "HSE06 band edges of a bulk crystal in our DFT code (44 atoms): 19 s on 60 vCPUs (AMD EPYC).", "HSE06 band edges of a bulk crystal in our DFT code (3 atoms): 17 s on 16 vCPUs (AMD EPYC).", "r²SCAN+rVV10 relaxation of a slab in our DFT code, 3 runs (120 to 252 atoms): 126 to 2,626 s each on 16 vCPUs (AMD EPYC, Intel Xeon).", "r²SCAN+rVV10 single point of a slab in our DFT code, 3 runs (120 to 252 atoms): 72 to 506 s each on 16 vCPUs (AMD EPYC, Intel Xeon)."]}